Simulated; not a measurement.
{"series": "The (100) films of Mo (bcc), with N on the upper face", "what_changes": "the thickness", "about": "These values are gathered from the members' own records, and the series may have further members that aren't given here. A pair of members is compared in the methods that have both. The methods disagree on it if two put it in opposite orders, each by more than any stated margin, and it's otherwise too close to tell if one is within that margin. Signs are counted likewise. A percentage is null where the mean size is within the margin. Agreement between methods doesn't show that they're right.", "quantities": [{"quantity": "the ballistic conductance per area along [001], in 1/(fΩ m²)", "methods_and_checks": ["Plane-wave DFT in VASP, for perfect, free-standing cuts through the crystal, relaxed in r²SCAN, and scaled to each other method's lattice. The cover has one atom in each repeat of the bare film, or 10.1 per nm². It's perfectly ordered, so it changes the bands but scatters nothing. Its atoms lie 3.2 Å apart, in rows that are 3.2 Å apart and run at 0° to [001] and 45° to [011]. Sizes are nominal. The ballistic conductance counts the open channels at 300 K, and isn't a resistivity. It hasn't been checked against measurements."], "members": [{"member": "0.63 nm, of Mo4N", "note": "It has moments in r²SCAN, unlike the bulk in these runs. r²SCAN tends to overestimate a metal's moments, so they may be too large or spurious. The methods differ by over half on the largest moment, which is part of their spread.", "r²SCAN": 1.01, "PBEsol": 1.39, "RPBE": 1.31}, {"member": "1.10 nm, of Mo7N", "note": "It has moments in r²SCAN, unlike the bulk in these runs. r²SCAN tends to overestimate a metal's moments, so they may be too large or spurious. In r²SCAN two starts ended in different states of the spins. Of the bare film. The methods differ by over half on the largest moment, which is part of their spread.", "r²SCAN": 0.799, "PBEsol": 0.847, "RPBE": 0.797}], "agreement": {"margin": 0.04, "all methods": {"on_each_member's_sign": {"agree": 2, "disagree": 0}, "on_each_pair's_order": {"agree": 1, "disagree": 0}}, "PBEsol against r²SCAN": {"on_each_member's_sign": {"agree": 2, "disagree": 0}, "on_each_pair's_order": {"agree": 1, "disagree": 0}, "mean_difference": 0.214, "mean_absolute_difference_as_percent_of_the_mean_size": 23.7, "mean_absolute_difference_in_changes_between_members_as_percent_of_their_mean_size": 157.3}, "RPBE against r²SCAN": {"on_each_member's_sign": {"agree": 2, "disagree": 0}, "on_each_pair's_order": {"agree": 1, "disagree": 0}, "mean_difference": 0.149, "mean_absolute_difference_as_percent_of_the_mean_size": 16.7, "mean_absolute_difference_in_changes_between_members_as_percent_of_their_mean_size": 143.1}}}, {"quantity": "the ballistic conductance per area along [011], in 1/(fΩ m²)", "methods_and_checks": ["Plane-wave DFT in VASP, for perfect, free-standing cuts through the crystal, relaxed in r²SCAN, and scaled to each other method's lattice. The cover has one atom in each repeat of the bare film, or 10.1 per nm². It's perfectly ordered, so it changes the bands but scatters nothing. Its atoms lie 3.2 Å apart, in rows that are 3.2 Å apart and run at 0° to [001] and 45° to [011]. Sizes are nominal. The ballistic conductance counts the open channels at 300 K, and isn't a resistivity. It hasn't been checked against measurements."], "members": [{"member": "0.63 nm, of Mo4N", "note": "It has moments in r²SCAN, unlike the bulk in these runs. r²SCAN tends to overestimate a metal's moments, so they may be too large or spurious. The methods differ by over half on the largest moment, which is part of their spread.", "r²SCAN": 0.981, "PBEsol": 1.36, "RPBE": 1.29}, {"member": "1.10 nm, of Mo7N", "note": "It has moments in r²SCAN, unlike the bulk in these runs. r²SCAN tends to overestimate a metal's moments, so they may be too large or spurious. In r²SCAN two starts ended in different states of the spins. Of the bare film. The methods differ by over half on the largest moment, which is part of their spread.", "r²SCAN": 0.803, "PBEsol": 0.861, "RPBE": 0.805}], "agreement": {"margin": 0.03, "all methods": {"on_each_member's_sign": {"agree": 2, "disagree": 0}, "on_each_pair's_order": {"agree": 1, "disagree": 0}}, "PBEsol against r²SCAN": {"on_each_member's_sign": {"agree": 2, "disagree": 0}, "on_each_pair's_order": {"agree": 1, "disagree": 0}, "mean_difference": 0.219, "mean_absolute_difference_as_percent_of_the_mean_size": 24.5, "mean_absolute_difference_in_changes_between_members_as_percent_of_their_mean_size": 180.3}, "RPBE against r²SCAN": {"on_each_member's_sign": {"agree": 2, "disagree": 0}, "on_each_pair's_order": {"agree": 1, "disagree": 0}, "mean_difference": 0.156, "mean_absolute_difference_as_percent_of_the_mean_size": 17.4, "mean_absolute_difference_in_changes_between_members_as_percent_of_their_mean_size": 172.5}}}, {"quantity": "the adsorption energy over half a molecule, in eV", "methods_and_checks": ["Plane-wave DFT in VASP, for perfect, free-standing cuts through the crystal, relaxed in r²SCAN, and scaled to each other method's lattice. The cover has one atom in each repeat of the bare film, or 10.1 per nm². It's perfectly ordered, so it changes the bands but scatters nothing. Its atoms lie 3.2 Å apart, in rows that are 3.2 Å apart and run at 0° to [001] and 45° to [011]. Sizes are nominal. The ballistic conductance counts the open channels at 300 K, and isn't a resistivity. It hasn't been checked against measurements."], "members": [{"member": "0.63 nm, of Mo4N", "note": "It has moments in r²SCAN, unlike the bulk in these runs. r²SCAN tends to overestimate a metal's moments, so they may be too large or spurious. The methods differ by over half on the largest moment, which is part of their spread.", "r²SCAN": -1.9, "PBEsol": -2.11, "RPBE": -1.36}, {"member": "1.10 nm, of Mo7N", "note": "It has moments in r²SCAN, unlike the bulk in these runs. r²SCAN tends to overestimate a metal's moments, so they may be too large or spurious. In r²SCAN two starts ended in different states of the spins. Of the bare film. The methods differ by over half on the largest moment, which is part of their spread.", "r²SCAN": -2.07, "PBEsol": -2.23, "RPBE": -1.51}], "agreement": {"margin": 0.03, "all methods": {"on_each_member's_sign": {"agree": 2, "disagree": 0}, "on_each_pair's_order": {"agree": 1, "disagree": 0}}, "PBEsol against r²SCAN": {"on_each_member's_sign": {"agree": 2, "disagree": 0}, "on_each_pair's_order": {"agree": 1, "disagree": 0}, "mean_difference": -0.185, "mean_absolute_difference_as_percent_of_the_mean_size": 9.3, "mean_absolute_difference_in_changes_between_members_as_percent_of_their_mean_size": 29.4}, "RPBE against r²SCAN": {"on_each_member's_sign": {"agree": 2, "disagree": 0}, "on_each_pair's_order": {"agree": 1, "disagree": 0}, "mean_difference": 0.55, "mean_absolute_difference_as_percent_of_the_mean_size": 27.7, "mean_absolute_difference_in_changes_between_members_as_percent_of_their_mean_size": 11.8}}}]}